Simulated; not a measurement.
{"series": "Grain boundaries in HfN (rock salt): the misorientation of the (111) twin, on other planes through [1-10]", "what_changes": "the plane's inclination to (111)", "about": "These values are gathered from the members' own records, and the series may have further members that aren't given here. A pair of members is compared in the methods that have both. The methods disagree on it if two put it in opposite orders, each by more than any stated margin, and it's otherwise too close to tell if one is within that margin. Signs are counted likewise. A percentage is null where the mean size is within the margin. Agreement between methods doesn't show that they're right.", "quantities": [{"quantity": "the boundary's energy, in J/m²", "methods_and_checks": [{"for": ["0°, Σ3 (111)[1-10] symmetric tilt boundary"], "about": "DFT at 0 K in the DFT code, on the lowest form that a search with potentials found, but for any that was set aside. r²SCAN relaxed it, and PBEsol and RPBE are single points, scaled to their own bulk volumes. The boundary has the crystal's own composition. The parted faces keep the boundary's repeat, or a small multiple of it, with no larger reconstruction, and may keep part of the boundary. A larger repeat or a further search may find a weaker cut. Our energies of conducting compounds' boundaries have no lab check, as we found no usable measurement."}, {"for": ["35.3°, Σ3 (110)/(114)[1-10] asymmetric tilt boundary", "43.3°, Σ3 (55-1)/(117)[1-10] asymmetric tilt boundary", "54.7°, Σ3 (22-1)/(001)[1-10] asymmetric tilt boundary", "70.5°, Σ3 (11-1)/(-1-15)[1-10] asymmetric tilt boundary", "90°, Σ3 (112)[1-10] symmetric tilt boundary"], "about": "DFT at 0 K in the DFT code, on the lowest form that a search with potentials found, but for any that was set aside. r²SCAN relaxed it, and PBEsol and RPBE are single points, scaled to their own bulk volumes. The boundary has the crystal's own composition. The parted faces keep the boundary's repeat, with no larger reconstruction, and may keep part of the boundary. A larger repeat or a further search may find a weaker cut. Our energies of conducting compounds' boundaries have no lab check, as we found no usable measurement."}], "members": [{"member": "0°, Σ3 (111)[1-10] symmetric tilt boundary", "note": "On average its cut runs about 3 Å to one side of the boundary's plane, so one face may keep most or all of the boundary."}, {"member": "35.3°, Σ3 (110)/(114)[1-10] asymmetric tilt boundary", "note": "Few or none of the search's random starts led straight to this form, so a lower one may well exist. ", "r²SCAN": 0.827, "PBEsol": 1.196, "RPBE": 0.756}, {"member": "43.3°, Σ3 (55-1)/(117)[1-10] asymmetric tilt boundary", "note": "On average its cut runs about 2 Å to one side of the boundary's plane, so one face may keep most or all of the boundary. ", "r²SCAN": 1.079, "PBEsol": 1.515, "RPBE": 0.965}, {"member": "54.7°, Σ3 (22-1)/(001)[1-10] asymmetric tilt boundary", "note": "Few or none of the search's random starts led straight to this form, so a lower one may well exist. On average its cut runs about 4 Å to one side of the boundary's plane, so one face may keep most or all of the boundary. ", "r²SCAN": 1.296, "PBEsol": 1.753, "RPBE": 1.149}, {"member": "70.5°, Σ3 (11-1)/(-1-15)[1-10] asymmetric tilt boundary", "r²SCAN": 1.593, "PBEsol": 2.043, "RPBE": 1.367}, {"member": "90°, Σ3 (112)[1-10] symmetric tilt boundary", "r²SCAN": 1.732, "PBEsol": 2.205, "RPBE": 1.502}]}, {"quantity": "the work of separation, in J/m²", "methods_and_checks": [{"for": ["0°, Σ3 (111)[1-10] symmetric tilt boundary"], "about": "DFT at 0 K in the DFT code, on the lowest form that a search with potentials found, but for any that was set aside. r²SCAN relaxed it, and PBEsol and RPBE are single points, scaled to their own bulk volumes. The boundary has the crystal's own composition. The parted faces keep the boundary's repeat, or a small multiple of it, with no larger reconstruction, and may keep part of the boundary. A larger repeat or a further search may find a weaker cut. Our energies of conducting compounds' boundaries have no lab check, as we found no usable measurement."}, {"for": ["35.3°, Σ3 (110)/(114)[1-10] asymmetric tilt boundary", "43.3°, Σ3 (55-1)/(117)[1-10] asymmetric tilt boundary", "54.7°, Σ3 (22-1)/(001)[1-10] asymmetric tilt boundary", "70.5°, Σ3 (11-1)/(-1-15)[1-10] asymmetric tilt boundary", "90°, Σ3 (112)[1-10] symmetric tilt boundary"], "about": "DFT at 0 K in the DFT code, on the lowest form that a search with potentials found, but for any that was set aside. r²SCAN relaxed it, and PBEsol and RPBE are single points, scaled to their own bulk volumes. The boundary has the crystal's own composition. The parted faces keep the boundary's repeat, with no larger reconstruction, and may keep part of the boundary. A larger repeat or a further search may find a weaker cut. Our energies of conducting compounds' boundaries have no lab check, as we found no usable measurement."}], "members": [{"member": "0°, Σ3 (111)[1-10] symmetric tilt boundary", "note": "On average its cut runs about 3 Å to one side of the boundary's plane, so one face may keep most or all of the boundary.", "r²SCAN": 4.96, "PBEsol": 5.46, "RPBE": 3.97}, {"member": "35.3°, Σ3 (110)/(114)[1-10] asymmetric tilt boundary", "note": "Few or none of the search's random starts led straight to this form, so a lower one may well exist. ", "r²SCAN": 4.24, "PBEsol": 4.43, "RPBE": 3.37}, {"member": "43.3°, Σ3 (55-1)/(117)[1-10] asymmetric tilt boundary", "note": "On average its cut runs about 2 Å to one side of the boundary's plane, so one face may keep most or all of the boundary. ", "r²SCAN": 3.71, "PBEsol": 3.93, "RPBE": 2.91}, {"member": "54.7°, Σ3 (22-1)/(001)[1-10] asymmetric tilt boundary", "note": "Few or none of the search's random starts led straight to this form, so a lower one may well exist. On average its cut runs about 4 Å to one side of the boundary's plane, so one face may keep most or all of the boundary. ", "r²SCAN": 3.02, "PBEsol": 3.13, "RPBE": 2.27}, {"member": "70.5°, Σ3 (11-1)/(-1-15)[1-10] asymmetric tilt boundary", "r²SCAN": 2.83, "PBEsol": 2.94, "RPBE": 2.21}, {"member": "90°, Σ3 (112)[1-10] symmetric tilt boundary", "r²SCAN": 3.12, "PBEsol": 3.2, "RPBE": 2.42}], "agreement": {"all methods": {"on_each_member's_sign": {"agree": 6, "disagree": 0}, "on_each_pair's_order": {"agree": 15, "disagree": 0}}, "PBEsol against r²SCAN": {"on_each_member's_sign": {"agree": 6, "disagree": 0}, "on_each_pair's_order": {"agree": 15, "disagree": 0}, "mean_difference": 0.202, "mean_absolute_difference_as_percent_of_the_mean_size": 5.5, "mean_absolute_difference_in_changes_between_members_as_percent_of_their_mean_size": 16.8}, "RPBE against r²SCAN": {"on_each_member's_sign": {"agree": 6, "disagree": 0}, "on_each_pair's_order": {"agree": 15, "disagree": 0}, "mean_difference": -0.788, "mean_absolute_difference_as_percent_of_the_mean_size": 21.6, "mean_absolute_difference_in_changes_between_members_as_percent_of_their_mean_size": 16.2}}}, {"quantity": "the excess volume, in Å³/Å²", "methods_and_checks": [{"for": ["0°, Σ3 (111)[1-10] symmetric tilt boundary"], "about": "DFT at 0 K in the DFT code, on the lowest form that a search with potentials found, but for any that was set aside. r²SCAN relaxed it, and PBEsol and RPBE are single points, scaled to their own bulk volumes. The boundary has the crystal's own composition. The parted faces keep the boundary's repeat, or a small multiple of it, with no larger reconstruction, and may keep part of the boundary. A larger repeat or a further search may find a weaker cut. Our energies of conducting compounds' boundaries have no lab check, as we found no usable measurement."}, {"for": ["35.3°, Σ3 (110)/(114)[1-10] asymmetric tilt boundary", "43.3°, Σ3 (55-1)/(117)[1-10] asymmetric tilt boundary", "54.7°, Σ3 (22-1)/(001)[1-10] asymmetric tilt boundary", "70.5°, Σ3 (11-1)/(-1-15)[1-10] asymmetric tilt boundary", "90°, Σ3 (112)[1-10] symmetric tilt boundary"], "about": "DFT at 0 K in the DFT code, on the lowest form that a search with potentials found, but for any that was set aside. r²SCAN relaxed it, and PBEsol and RPBE are single points, scaled to their own bulk volumes. The boundary has the crystal's own composition. The parted faces keep the boundary's repeat, with no larger reconstruction, and may keep part of the boundary. A larger repeat or a further search may find a weaker cut. Our energies of conducting compounds' boundaries have no lab check, as we found no usable measurement."}], "members": [{"member": "0°, Σ3 (111)[1-10] symmetric tilt boundary", "note": "On average its cut runs about 3 Å to one side of the boundary's plane, so one face may keep most or all of the boundary.", "r²SCAN": 0.1}, {"member": "35.3°, Σ3 (110)/(114)[1-10] asymmetric tilt boundary", "note": "Few or none of the search's random starts led straight to this form, so a lower one may well exist. ", "r²SCAN": 0.5}, {"member": "43.3°, Σ3 (55-1)/(117)[1-10] asymmetric tilt boundary", "note": "On average its cut runs about 2 Å to one side of the boundary's plane, so one face may keep most or all of the boundary. ", "r²SCAN": 0.66}, {"member": "54.7°, Σ3 (22-1)/(001)[1-10] asymmetric tilt boundary", "note": "Few or none of the search's random starts led straight to this form, so a lower one may well exist. On average its cut runs about 4 Å to one side of the boundary's plane, so one face may keep most or all of the boundary. ", "r²SCAN": 0.7}, {"member": "70.5°, Σ3 (11-1)/(-1-15)[1-10] asymmetric tilt boundary", "r²SCAN": 0.81}, {"member": "90°, Σ3 (112)[1-10] symmetric tilt boundary", "r²SCAN": 0.78}]}]}